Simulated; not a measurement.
{"formula": "Sr2Hg(BO3)2", "space_group": "C2/m", "property": "band gap", "method": {"name": "HSE06, without phonons or spin–orbit coupling, but for the values that name the coupling", "program": "dft", "known_error": "In our tests on 150 semiconductors to which it gave 1 to 4 eV, HSE06 missed the measured gap by 0.3 eV on average, and was up to about 1 eV too narrow in ionic ones."}, "notes": ["The change that spin–orbit coupling makes to the gap is from HSE06 made self-consistent with it.", "Coordinates of k are in the reciprocal axes of the conventional cell."], "values": {"band_gap_eV": 2.95, "gap_type": "indirect", "valence_top_at": "zone-boundary point k = (1, 0, 0)", "conduction_bottom_at": "Γ", "least_direct_gap_eV": 3.03, "least_direct_gap_at": "Γ", "band_gap_with_spin_orbit_eV": 2.92, "least_direct_gap_with_spin_orbit_eV": 2.99}, "structure": {"cell": {"a": 9.571, "b": 5.174, "c": 6.366, "beta": 116.96}, "sites": [["Sr", "4i", 0.2017, 0, 0.6943], ["Hg", "2a", 0, 0, 0], ["B", "4i", 0.4674, 0, 0.254], ["O", "4i", 0.3086, 0, 0.1495], ["O", "8j", 0.0545, 0.2717, 0.3093]], "relaxed_in": "r²SCAN", "starting_structure": "a guess, made by putting other elements into a structure that a learned potential had relaxed, and scaling its cell"}, "ground_state": {"method": "r²SCAN", "program": "dft", "energy_above_hull_meV_per_atom": 46, "band_gap_eV": 1.92, "band_gap_with_spin_orbit_eV": 1.89, "magnetic_order": "none"}, "run_times": {"this_property": ["HSE06 single point with band energies, 2 runs (11 atoms): 11 s (30 k-points, bands at 1 k-point) and 22 s (60 k-points, bands at 2 k-points) on 16 vCPUs (Intel Xeon).", "HSE06+SOC single point with band energies (11 atoms, 30 k-points, bands at 1 k-point): 54 s on 16 vCPUs (Intel Xeon).", "Together these used 23 vCPU-minutes."]}}